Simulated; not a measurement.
{"formula": "MnIr4Al3", "space_group": "I4/mmm", "property": "Bader charges", "method": {"name": "r²SCAN, with Bader's analysis of the density", "program": "our DFT code", "known_error": "In our tests on over 100 crystals, our DFT code's and VASP's mean charges of an element differed by 0.01 e in the median, and by about 0.3 e at most, in perchlorates, where our DFT code's match a calculation with all the electrons."}, "notes": ["Sites are numbered by element in the order of the structure's list, and are given only where an element's atoms differ by 0.05 e or more.", "A Bader charge is not an oxidation state: in a salt it's usually smaller, and in an alloy it also counts how the atoms share the space.", "Our own script averages the atoms' charges, and gives any maximum of the density on a bond between two like atoms of a non-metal or metalloid to those atoms.", "Electrons between the atoms, as in an electride, count as an atom's unless the density has a maximum there.", "The values leave out spin–orbit coupling.", "The remaining notes are on the crystal's structure and ground state.", "A non-collinear magnetic order, of which none was calculated, may be lower.", "r²SCAN can give a metal moments that are too large, or that the real one lacks, and can choose the wrong order."], "caution": "The crystal's structure or ground state is in some doubt; see the notes after the results.", "values": {"mean_charges_e": {"Mn": 0.97, "Ir": -1.94, "Al": 2.26}, "charges_of_unlike_sites_e": {"Al1": 2.23, "Al2": 2.28}, "mean_basin_volumes_Å3": {"Mn": 9.1, "Ir": 21.7, "Al": 4.3}}, "structure": {"cell": {"a": 4.243, "c": 12.065}, "sites": [["Mn", "2a", 0, 0, 0], ["Ir", "8g", 0, 0.5, 0.1272], ["Al", "2b", 0, 0, 0.5], ["Al", "4e", 0, 0, 0.2487]], "relaxed_in": "r²SCAN", "starting_structure": "a guess, made by putting other elements into another crystal's structure, and relaxing or resizing it with learned potentials"}, "ground_state": {"method": "r²SCAN", "program": "our DFT code", "energy_above_hull_meV_per_atom": 3, "magnetic_order": "antiferromagnetic", "kind_of_order_is_decided_in_this_method": false}, "notes_on_the_results": {"notes": ["The remaining notes are on the crystal's structure and ground state.", "The magnetic order is undecided, since the lowest states are too close to rank with confidence.", "In its magnetic order, a distortion shifts atoms by up to 0.01 Å, which is averaged out in the structure that is given."]}, "run_times": {"this_property": ["Our DFT code, r²SCAN single point with Bader charges (32 atoms, 256 k-points, spin-polarised): 1.7 min on 16 vCPUs (AMD EPYC)."]}}